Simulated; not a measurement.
{"formula": "Fr2PCl5", "space_group": "I4mm", "property": "orbital make-up of the electronic states", "method": {"name": "r²SCAN+rVV10, with Löwdin's projections of the states", "program": "our DFT code", "known_error": "In our tests on 61 crystals, our DFT code and VASP agreed within 0.05 eV on a centre and 1 point on a share nine times in ten, but another choice of orbitals often changes a share by 10 to 60% of itself, and typically moves a centre by 0.1 eV, or by 0.3 for an early metal's d and 0.7 for a metal's p."}, "notes": ["Our DFT code projects the states on free atoms' orbitals, made orthogonal by Löwdin's method, and our own script averages over energy, so counts and shares are approximate.", "A shell's centre is the mean energy of the middle 80% of its filled states, over all its element's atoms, and its marks are the means around their 10% and 90% points. Its count includes its share of the bonds, so a formally empty shell has one too.", "Energies are from the valence-band top, and states are counted down to −17 eV. A shell may have gaps between its marks, so its centre is a mean and needn't be a level. Weight in a distant band can pull a mark far out, and the centre too.", "The shares of the highest filled and the lowest empty state are means over any states that are degenerate with them. Those within 0.3 eV can differ, since a flatter band nearby can outweigh that state.", "The rest of the states lies in shells that aren't named, such as most elements' outer s, or in no orbital, as between the atoms. Most metals' empty p shells aren't projected on, so their neighbours' counts and shares take in part of that weight.", "The values leave out spin–orbit coupling.", "The remaining notes are on the crystal's structure and ground state.", "Nearly all the compounds of Fr from which the hull is built are copies of like elements' compounds, so a missing competing phase is likelier than usual.", "The gap of a halide in r²SCAN+rVV10 is typically 25 to 35% too narrow, by our tests."], "values": {"filled_shells": {"P 3p": {"electrons_per_atom": 2.4, "centre_eV": null, "lower_mark_eV": null, "upper_mark_eV": -2.7}, "Cl 3p": {"electrons_per_atom": 5.5, "centre_eV": -2.25, "lower_mark_eV": -4.9, "upper_mark_eV": -1.1}}, "shares_within_0.3_eV_of_the_valence_band_top_percent": {"Cl 3p": 71, "P 3p": 7, "the rest": 21}, "shares_within_0.3_eV_of_the_conduction_band_bottom_percent": {"P 3p": 50, "Cl 3p": 28, "the rest": 22}, "shares_of_the_highest_filled_state_percent": {"Cl 3p": 72, "P 3p": 7, "the rest": 21}, "shares_of_the_lowest_empty_state_percent": {"P 3p": 50, "Cl 3p": 27, "the rest": 23}}, "structure": {"cell": {"a": 7.63, "c": 9.434}, "sites": [["Fr", "4b", 0, 0.5, 0], ["P", "2a", 0, 0, 0.2426], ["Cl", "2a", 0, 0, 0.0208], ["Cl", "8c", 0.225, 0.225, 0.2497]], "relaxed_in": "r²SCAN+rVV10", "starting_structure": "a guess, made by putting other elements into another crystal's structure, with its cell estimated from like compounds, by learned potentials and a fit to DFT's volumes"}, "ground_state": {"method": "r²SCAN+rVV10", "program": "our DFT code", "energy_above_hull_meV_per_atom": 34, "magnetic_order": "none"}, "notes_on_the_results": {"notes": ["Part of P 3p lies far down, among the s bands, which pull its lower mark down to −14.9 eV, and can pull its centre too, which comes out at −5.70 eV, so neither is given as a value."]}, "run_times": {"this_property": ["Our DFT code, r²SCAN+rVV10 single point with density of states (8 atoms, 5×5×5 k-mesh, 11×11×11 k-mesh for the density of states): 39 s on 16 vCPUs (Intel Xeon)."]}}